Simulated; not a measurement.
{"series": "Adsorption of the compounds MF4 on hydroxylated monoclinic ZrO₂(-111), with 4.5 bridging OH per nm²", "what_changes": "the central atom M", "about": "These values are gathered from the members' own records, and the series may have further members that aren't given here. A pair of members is compared in the methods that have both. The methods disagree on it if two put it in opposite orders, each by more than any stated margin, and it's otherwise too close to tell if one is within that margin. Signs are counted likewise. A percentage is null where the mean size is within the margin. Agreement between methods doesn't show that they're right.", "quantities": [{"quantity": "adsorption energy, in eV", "methods_and_checks": ["Plane-wave PAW DFT, with one adsorbate in a periodic slab's cell. A learned potential proposed the poses, r²SCAN+rVV10 relaxed the best, and the other functionals took its lowest structure, which they relaxed again on metals and left as it was elsewhere, so another form may be lower in them. Each value is for the lowest structure found in which the adsorbate stays whole, counted from the clean slab and the free adsorbate, and is negative for binding. A member that reacted in every start, or in effect in its lowest structure, is missing. Reactions weren't searched for and no barrier was calculated, so a member with no remark on a lower product may be only metastable too. Members can also differ in their cell, as each one's coverage shows, and unlike surfaces in their slab's thickness and in how fully they're ended."], "members": [{"member": "CF4", "note": "0.8 per nm²; F bonded to the surface's Zr at 2.68 Å; its class is unchecked against measurements", "r²SCAN+rVV10": -0.38, "rev-vdW-DF2": -0.24, "RPBE-D3": -0.15, "HSE06-D3": -0.27, "ωB97M-V": -0.37}, {"member": "SiF4", "note": "0.8 per nm²; F bonded to the surface's Zr at 2.20 Å, hydrogen-bonded, with 1 Zr–O bond of the slab opened; its class is unchecked against measurements", "r²SCAN+rVV10": -2.5, "rev-vdW-DF2": -2.03, "RPBE-D3": -1.61, "HSE06-D3": -2.6, "ωB97M-V": -2.54}, {"member": "SF4", "note": "0.8 per nm²; F bonded to the surface's Zr at 2.27 Å; the search also met a lower product of a reaction, at -1.48 eV in r²SCAN+rVV10; its class is unchecked against measurements", "r²SCAN+rVV10": -0.97, "rev-vdW-DF2": -0.84, "RPBE-D3": -0.6, "HSE06-D3": -0.84, "ωB97M-V": -0.91}, {"member": "TiF4", "note": "0.8 per nm²; Ti bonded to the surface's O at 1.99 Å, hydrogen-bonded, with 1 Zr–O bond of the slab opened; its class is unchecked against measurements", "r²SCAN+rVV10": -3.12, "rev-vdW-DF2": -2.54, "RPBE-D3": -2.09, "HSE06-D3": -3.23, "ωB97M-V": -3.13}, {"member": "HfF4", "note": "0.8 per nm²; Hf bonded to the surface's O at 2.14 Å, hydrogen-bonded, with 1 Zr–O bond of the slab opened; its class is unchecked against measurements", "r²SCAN+rVV10": -3.77, "rev-vdW-DF2": -3.16, "RPBE-D3": -2.67, "HSE06-D3": -3.87, "ωB97M-V": -3.87}], "agreement": {"margin": 0.05, "all methods": {"on_each_member's_sign": {"agree": 5, "disagree": 0}, "on_each_pair's_order": {"agree": 10, "disagree": 0}}, "rev-vdW-DF2 against r²SCAN+rVV10": {"on_each_member's_sign": {"agree": 5, "disagree": 0}, "on_each_pair's_order": {"agree": 10, "disagree": 0}, "mean_difference": 0.386, "mean_absolute_difference_as_percent_of_the_mean_size": 18.0, "mean_absolute_difference_in_changes_between_members_as_percent_of_their_mean_size": 15.7}, "RPBE-D3 against r²SCAN+rVV10": {"on_each_member's_sign": {"agree": 5, "disagree": 0}, "on_each_pair's_order": {"agree": 10, "disagree": 0}, "mean_difference": 0.724, "mean_absolute_difference_as_percent_of_the_mean_size": 33.7, "mean_absolute_difference_in_changes_between_members_as_percent_of_their_mean_size": 26.9}, "HSE06-D3 against r²SCAN+rVV10": {"on_each_member's_sign": {"agree": 5, "disagree": 0}, "on_each_pair's_order": {"agree": 10, "disagree": 0}, "mean_difference": -0.014, "mean_absolute_difference_as_percent_of_the_mean_size": 5.1, "mean_absolute_difference_in_changes_between_members_as_percent_of_their_mean_size": 7.7}, "ωB97M-V against r²SCAN+rVV10": {"on_each_member's_sign": {"agree": 5, "disagree": 0}, "on_each_pair's_order": {"agree": 10, "disagree": 0}, "mean_difference": -0.016, "mean_absolute_difference_as_percent_of_the_mean_size": 2.0, "mean_absolute_difference_in_changes_between_members_as_percent_of_their_mean_size": 4.1}}}]}